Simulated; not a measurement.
{"property": "binding of a point defect to a dislocation", "host": "Au", "host_structure": "fcc", "dislocation": "1/2⟨110⟩ 60° dislocation", "burgers_vector": "1/2⟨110⟩, 2.89 Å long", "line": "⟨110⟩", "glide_plane": "{111}", "defect": "Ru in place of Au", "series": ["Substitutes for Au, and its vacancy, at the 1/2⟨110⟩ 60° dislocation in Au, by defect", "Ru in place of Au at the dislocations of Au, by dislocation", "Substitutional Ru at the 1/2⟨110⟩ 60° dislocation in fcc elements, by host"], "definition": "The defect's energy in the perfect crystal less that at its best place found at the core, each over the same cell without it, so that a positive value means attraction. The defect is defined by the atoms added and removed, and may take any shape.", "cell": "A periodic cell of 630 atoms, 8.7 Å long along the line, has two straight dislocations of opposite sign. Each lies 22 Å from the nearest other, and the cell was strained to cancel its mean normal stresses across the line, which leaves shear stresses of up to 0.6 GPa. Like dislocations repeat every 44 Å on a glide plane, which makes a split or spread core narrower than a lone one. One dislocation takes the defect.", "method": "Plane-wave PAW DFT in our DFT code, at 0 K, with no vibrations or spin–orbit coupling. Every run has a cutoff of 330 eV (the middle of its fade, and below the program's default for many elements), with our DFT code's larger frozen core for Au, and Gaussian smearing of 0.25 eV. PBEsol relaxed the structures, at its own lattice. The values in r²SCAN and RPBE are single points on those, scaled to each one's own volume. Each supercell's energy follows our DFT code's search for lower electronic states, magnetic ones included. The reference is a perfect supercell of 243 atoms with the same length along the line. Forces are under 0.02 eV/Å, with the atoms over 12 Å across the line from the defect held, on a 1×1×2 k-mesh that is shifted by a quarter step. Half-shifted meshes of 2×2×7 and 3×3×7 in the two cells, run from the same moments with no new search, change PBEsol's binding by +0.07 eV, which is added to each method's value. They also decide between places within 0.08 eV.", "search": "At the core the learned potential PET-MAD made 41 relaxations, from unlike sites and from random leaps. DFT relaxed 6 structures: the lowest of those and some sites picked for their strain or bonding. The perfect crystal was searched likewise, with 1 in DFT.", "known_errors": "This kind of calculation narrowly missed its check against measurements. r²SCAN gave 9 of 13 bindings within a factor of 1.5 (median error 18%), while H in Al, N in Fe, O in Ta and Ag in Al were 36 to 70% too weak. Differences between like cases had 13 of 16 signs right, but a median error of 53%, where 50% was allowed. That covers only the hosts Al, Fe, Ni, Cu, Ag, Ta and W. In a test with embedded-atom potentials, this cell bound a vacancy 15% more strongly in Al and 26% more strongly in Cu than a cell over twice as wide. In 5 DFT repeats, a line at least half as long again changed the binding by 0.015 eV (3%) on average. In 11 random cases, a search twice as wide and from another seed changed none by over 0.03 eV (3%). On nine bindings in Al, Cu, Mo and W, eight of them in smaller cells, r²SCAN in VASP differed by 0.012 eV (2%) on average, and by at most 0.035 eV (9%). On 27 in Al, Nb and Ta it differed by 0.029 eV (4%) on average, and most for Fe, whose moments differed too: by 0.12 eV (14%) in Ta, and by 0.23 eV in Nb, where our DFT code found no binding. In 58 tests of r²SCAN, PBEsol and RPBE on small cells, these settings gave forces within 0.5% of those at 600 eV with the default cores.", "doubts": ["Some of these results are doubtful; see the notes after them."], "binding_energy_eV": {"PBEsol": 0.0, "r²SCAN": 0.03, "RPBE": 0.03}, "agreement": "At least one is within 0.03 eV of zero, so the sign is unsure. They span 0.03 eV, or 150% of their mean size.", "by_place": {"about": "PBEsol's binding at each unlike place that it relaxed, on the relaxations' mesh, plus the finer meshes' change of the best place's binding. So the other rows can be 0.1 eV off.", "columns": ["x from the core's middle (Å)", "y", "the clean site's volume (% over the crystal's)", "nearest atoms", "binding (eV)"], "rows": [[-5.8, -0.3, -1.2, "11 Au at 2.73–2.88 Å", 0.0], [-15.5, 0.1, -0.1, "12 Au at 2.81–2.89 Å", 0.02, "between the dislocations"], [-3.5, -0.4, -1.3, "11 Au at 2.73–2.88 Å", -0.01], [1.3, -0.3, -0.9, "12 Au at 2.74–2.99 Å", -0.01], [3.7, -0.2, -0.5, "12 Au at 2.72–3.01 Å", -0.02], [-3.2, 2.1, 4.7, "12 Au at 2.77–3.20 Å", -0.23]]}, "structures_in_PBEsol": {"about": "Of the main states. Atoms are given in Å from the guest, with z along the line, and at the core y normal to {111}. The crystal's nearest neighbours are 2.89 Å apart. A Löwdin charge depends on its basis, and suits only a comparison of the two places.", "clean_core": {"atoms_unlike_the_crystal's_by_common_neighbour_analysis_in_2.89_ang_of_line": {"hcp": 7, "other": 5}}, "at_the_core": {"ang_from_the_core's_middle": 5.8, "side": "the extra half-plane's (compressed)", "clean_site's_Voronoi_volume_percent_over_the_crystal's": -1.2, "nearest_atoms": "11 Au at 2.73–2.88 Å", "ang_off_its_site": 0.04, "host_atoms_that_moved_over_0.3_bonds": 0, "Lowdin_charge_e": -0.23, "moment_added_to_the_cell_muB": 0.0, "atoms": ["Ru 0.00 0.00 0.00", "Au 2.34 0.00 1.40", "Au 2.34 0.00 -1.45", "Au -2.36 0.15 -1.40", "Au -0.15 2.40 -1.39", "Au -2.36 0.13 1.45", "Au -0.14 2.39 1.45", "Au 0.67 -2.38 1.36", "Au -1.73 -2.27 -0.04", "Au -0.01 0.02 -2.85", "Au 0.00 0.01 2.86", "Au 0.67 -2.37 -1.49", "Au 2.50 2.41 0.01", "Au -2.77 2.54 0.07", "Au 3.11 -2.43 -0.11", "Au -1.76 -2.33 2.85", "Au -1.76 -2.33 -2.93"]}, "in_the_perfect_crystal": {"nearest_atoms": "12 Au at 2.84–2.86 Å", "ang_off_its_site": 0.0, "host_atoms_that_moved_over_0.3_bonds": 0, "Lowdin_charge_e": -0.23, "moment_added_to_the_cell_muB": 0.0, "atoms": ["Ru 0.00 0.00 0.00", "Au 0.82 -2.32 -1.43", "Au -0.82 2.32 1.43", "Au -2.46 0.00 -1.42", "Au -0.81 2.32 -1.42", "Au 2.46 0.00 1.42", "Au -1.64 -2.32 0.00", "Au 1.64 2.32 0.00", "Au 0.81 -2.32 1.42", "Au 2.46 0.00 -1.42", "Au -2.46 0.00 1.43", "Au 0.00 0.00 2.86", "Au 0.00 0.00 -2.86", "Au -1.67 -2.36 -2.90", "Au 3.34 -2.36 0.00", "Au -3.34 2.37 0.00", "Au 1.67 2.36 2.90", "Au 1.68 2.37 -2.90", "Au -1.67 -2.37 2.90"]}}, "notes_on_the_results": {"doubts": ["The defect's moment at the core is 1.8 μB in r²SCAN, but its structure was relaxed with 0.0.", "The defect's moment in the perfect crystal is 1.8 μB in r²SCAN, but its structure was relaxed with 0.0.", "The defect is hardly bound or is repelled, so the value is only that of the best place tried, 6 Å from the core's middle, and would tend to zero farther out."]}, "run_times": ["PBEsol relaxation of the host alone in the dipole's cell, with a search for lower electronic states, in our DFT code (630 atoms): 240 s on one H200.", "a search of a defect's sites and shapes, with the learned potential PET-MAD, 2 runs (243 to 630 atoms): 160 to 208 s each on 16 vCPUs (AMD EPYC).", "PBEsol relaxation of the defect in the dipole's cell, with a search for lower electronic states, in our DFT code, 6 runs (630 atoms): 214 to 290 s each on one H100.", "PBEsol single point of the host alone in the dipole's cell, on a finer mesh, in our DFT code (630 atoms): 78 s on one H200.", "PBEsol single point of the defect in the dipole's cell, on a finer mesh, in our DFT code, 3 runs (630 atoms): 185 to 211 s each on one H100.", "r²SCAN single point of the defect in the dipole's cell, with a search for lower electronic states, in our DFT code (630 atoms): 356 s on one H100.", "r²SCAN single point of the host alone in the dipole's cell, with a search for lower electronic states, in our DFT code (630 atoms): 214 s on one H100.", "RPBE single point of the defect in the dipole's cell, with a search for lower electronic states, in our DFT code (630 atoms): 194 s on one H100.", "RPBE single point of the host alone in the dipole's cell, with a search for lower electronic states, in our DFT code (630 atoms): 135 s on one H100.", "PBEsol relaxation of the host alone in the perfect supercell, with a search for lower electronic states, in our DFT code (243 atoms): 644 s on 16 vCPUs (AMD EPYC).", "PBEsol relaxation of the defect in the perfect supercell, with a search for lower electronic states, in our DFT code (243 atoms): 32 s on one H100.", "PBEsol single point of the host alone in the perfect supercell, on a finer mesh, in our DFT code (243 atoms): 26 s on one H100.", "PBEsol single point of the defect in the perfect supercell, on a finer mesh, in our DFT code (243 atoms): 28 s on one H100.", "r²SCAN single point of the defect in the perfect supercell, with a search for lower electronic states, in our DFT code (243 atoms): 46 s on one H100.", "r²SCAN single point of the host alone in the perfect supercell, with a search for lower electronic states, in our DFT code (243 atoms): 846 s on 16 vCPUs (AMD EPYC).", "RPBE single point of the defect in the perfect supercell, with a search for lower electronic states, in our DFT code (243 atoms): 30 s on one H100.", "RPBE single point of the host alone in the perfect supercell, with a search for lower electronic states, in our DFT code (243 atoms): 603 s on 16 vCPUs (AMD EPYC)."]}